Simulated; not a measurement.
{"series": "The 180° wall on (110), with the tetragonal pattern reversed and the polar layers in register, moving so that the threefold oxygens pass through the cations' plane, into the next tetrahedron along c, in Hf₀.₅Zr₀.₅O₂ (ordered, in planes that alternate along c), on its own relaxed lattice, with a defect at (0, 0, 0) of the non-polar parent's cell, in a supercell of 216 sites", "what_changes": "the defect", "about": "These values are gathered from the members' own records, and the series may have further members that aren't given here. A pair of members is compared in the methods that have both. The methods disagree on it if two put it in opposite orders, each by more than any stated margin, and it's otherwise too close to tell if one is within that margin. Signs are counted likewise. A percentage is null where the mean size is within the margin. Agreement between methods doesn't show that they're right.", "quantities": [{"quantity": "the defect's binding energy to the wall, in eV", "methods_and_checks": ["Plane-wave PAW DFT at 0 K in the DFT code. The structures are r²SCAN+rVV10's, and the other methods are single points on those, scaled to their own lattices. No measured binding energy was found. In cells of 1.5 to 2.25 times the area, those of 54 cases in wurtzites changed on average by 7% of their mean size (one more took another form), three in PbTiO₃ by 27% and nine in HfO₂ by 23%."], "members": [{"member": "Al in place of Hf, with a charge of −1", "note": "The clean barrier in this cell is 20% above that of the same wall in its narrowest cell, for equal areas.", "r²SCAN+rVV10": 0.085, "r²SCAN": 0.085, "PBEsol": 0.064, "LDA": 0.072, "HSE06": 0.098}, {"member": "Gd in place of Hf, with a charge of −1", "note": "The clean barrier in this cell is 20% above that of the same wall in its narrowest cell, for equal areas.", "r²SCAN+rVV10": 0.051, "r²SCAN": 0.052, "PBEsol": 0.046, "LDA": 0.045, "HSE06": 0.053}, {"member": "La in place of Hf, with a charge of −1", "note": "At 1 of its places the flat wall was no minimum, and all or part of it moved with no barrier. The clean barrier in this cell is 20% above that of the same wall in its narrowest cell, for equal areas. At its lowest place the wall is partway through a step. Holding it there costs more for a larger area, so the binding depends on the defects' spacing.", "r²SCAN+rVV10": 0.14, "r²SCAN": 0.114, "PBEsol": 0.1, "LDA": 0.139, "HSE06": 0.1}, {"member": "Si in place of Hf, neutral", "note": "The clean barrier in this cell is 20% above that of the same wall in its narrowest cell, for equal areas. At its lowest place the wall is partway through a step. Holding it there costs more for a larger area, so the binding depends on the defects' spacing.", "r²SCAN+rVV10": 0.379, "r²SCAN": 0.382, "PBEsol": 0.339, "LDA": 0.359, "HSE06": 0.432}, {"member": "Y in place of Hf, with a charge of −1", "note": "The clean barrier in this cell is 20% above that of the same wall in its narrowest cell, for equal areas.", "r²SCAN+rVV10": 0.044, "r²SCAN": 0.044, "PBEsol": 0.039, "LDA": 0.039, "HSE06": 0.043}, {"member": "Zr in place of Hf, neutral", "note": "The clean barrier in this cell is 20% above that of the same wall in its narrowest cell, for equal areas.", "r²SCAN+rVV10": 0.001, "r²SCAN": 0.001, "PBEsol": 0.0, "LDA": 0.001, "HSE06": -0.001}], "agreement": {"margin": 0.02, "all methods": {"on_each_member's_sign": {"agree": 5, "disagree": 0, "too_close_to_tell": 1}, "on_each_pair's_order": {"agree": 12, "disagree": 0, "too_close_to_tell": 3}}, "r²SCAN against r²SCAN+rVV10": {"on_each_member's_sign": {"agree": 5, "disagree": 0, "too_close_to_tell": 1}, "on_each_pair's_order": {"agree": 14, "disagree": 0, "too_close_to_tell": 1}, "mean_difference": -0.00367, "mean_absolute_difference_as_percent_of_the_mean_size": 4.3, "mean_absolute_difference_in_changes_between_members_as_percent_of_their_mean_size": 6.7}, "PBEsol against r²SCAN+rVV10": {"on_each_member's_sign": {"agree": 5, "disagree": 0, "too_close_to_tell": 1}, "on_each_pair's_order": {"agree": 13, "disagree": 0, "too_close_to_tell": 2}, "mean_difference": -0.0187, "mean_absolute_difference_as_percent_of_the_mean_size": 16.0, "mean_absolute_difference_in_changes_between_members_as_percent_of_their_mean_size": 14.3}, "LDA against r²SCAN+rVV10": {"on_each_member's_sign": {"agree": 5, "disagree": 0, "too_close_to_tell": 1}, "on_each_pair's_order": {"agree": 14, "disagree": 0, "too_close_to_tell": 1}, "mean_difference": -0.0075, "mean_absolute_difference_as_percent_of_the_mean_size": 6.4, "mean_absolute_difference_in_changes_between_members_as_percent_of_their_mean_size": 6.2}, "HSE06 against r²SCAN+rVV10": {"on_each_member's_sign": {"agree": 5, "disagree": 0, "too_close_to_tell": 1}, "on_each_pair's_order": {"agree": 13, "disagree": 0, "too_close_to_tell": 2}, "mean_difference": 0.00417, "mean_absolute_difference_as_percent_of_the_mean_size": 15.9, "mean_absolute_difference_in_changes_between_members_as_percent_of_their_mean_size": 23.2}}}, {"quantity": "the barrier of the step through the defect, as the mean of its two directions, less the clean wall's, in eV", "methods_and_checks": ["Plane-wave PAW DFT at 0 K in the DFT code. The structures are r²SCAN+rVV10's, and the other methods are single points on those, scaled to their own lattices. These barriers are for a periodic cell, and none has been checked against a measurement. In AlN eight defects' effects on one changed by 100% of their mean size, on average, in a cell of twice the area."], "members": [{"member": "Al in place of Hf, with a charge of −1", "note": "The clean barrier in this cell is 20% above that of the same wall in its narrowest cell, for equal areas.", "r²SCAN+rVV10": 0.076, "r²SCAN": 0.109, "PBEsol": 0.033, "LDA": 0.008, "HSE06": 0.13}, {"member": "Zr in place of Hf, neutral", "note": "The clean barrier in this cell is 20% above that of the same wall in its narrowest cell, for equal areas.", "r²SCAN+rVV10": -0.043, "r²SCAN": -0.034, "PBEsol": -0.039, "LDA": -0.046, "HSE06": -0.029}], "agreement": {"margin": 0.02, "all methods": {"on_each_member's_sign": {"agree": 1, "disagree": 0, "too_close_to_tell": 1}, "on_each_pair's_order": {"agree": 1, "disagree": 0}}, "r²SCAN against r²SCAN+rVV10": {"on_each_member's_sign": {"agree": 2, "disagree": 0}, "on_each_pair's_order": {"agree": 1, "disagree": 0}, "mean_difference": 0.021, "mean_absolute_difference_as_percent_of_the_mean_size": 35.3, "mean_absolute_difference_in_changes_between_members_as_percent_of_their_mean_size": 20.2}, "PBEsol against r²SCAN+rVV10": {"on_each_member's_sign": {"agree": 2, "disagree": 0}, "on_each_pair's_order": {"agree": 1, "disagree": 0}, "mean_difference": -0.0195, "mean_absolute_difference_as_percent_of_the_mean_size": 39.5, "mean_absolute_difference_in_changes_between_members_as_percent_of_their_mean_size": 39.5}, "LDA against r²SCAN+rVV10": {"on_each_member's_sign": {"agree": 1, "disagree": 0, "too_close_to_tell": 1}, "on_each_pair's_order": {"agree": 1, "disagree": 0}, "mean_difference": -0.0355, "mean_absolute_difference_as_percent_of_the_mean_size": 59.7, "mean_absolute_difference_in_changes_between_members_as_percent_of_their_mean_size": 54.6}, "HSE06 against r²SCAN+rVV10": {"on_each_member's_sign": {"agree": 2, "disagree": 0}, "on_each_pair's_order": {"agree": 1, "disagree": 0}, "mean_difference": 0.034, "mean_absolute_difference_as_percent_of_the_mean_size": 57.1, "mean_absolute_difference_in_changes_between_members_as_percent_of_their_mean_size": 33.6}}}, {"quantity": "the highest climb to pass the defect, in the harder direction, less the clean wall's barrier, in eV", "methods_and_checks": ["Plane-wave PAW DFT at 0 K in the DFT code. The structures are r²SCAN+rVV10's, and the other methods are single points on those, scaled to their own lattices. These barriers are for a periodic cell, and none has been checked against a measurement. In AlN eight defects' effects on one changed by 100% of their mean size, on average, in a cell of twice the area."], "members": [{"member": "Al in place of Hf, with a charge of −1", "note": "The clean barrier in this cell is 20% above that of the same wall in its narrowest cell, for equal areas.", "r²SCAN+rVV10": 0.16, "r²SCAN": 0.197, "PBEsol": 0.155, "LDA": 0.154, "HSE06": 0.218}, {"member": "Gd in place of Hf, with a charge of −1", "note": "The clean barrier in this cell is 20% above that of the same wall in its narrowest cell, for equal areas.", "r²SCAN+rVV10": 0.112, "r²SCAN": 0.135, "PBEsol": 0.11, "LDA": 0.089, "HSE06": 0.147}, {"member": "La in place of Hf, with a charge of −1", "note": "At 1 of its places the flat wall was no minimum, and all or part of it moved with no barrier. The clean barrier in this cell is 20% above that of the same wall in its narrowest cell, for equal areas. At its lowest place the wall is partway through a step. Holding it there costs more for a larger area, so the binding depends on the defects' spacing.", "r²SCAN+rVV10": 0.224, "r²SCAN": 0.232, "PBEsol": 0.193, "LDA": 0.203, "HSE06": 0.235}, {"member": "Si in place of Hf, neutral", "note": "The clean barrier in this cell is 20% above that of the same wall in its narrowest cell, for equal areas. At its lowest place the wall is partway through a step. Holding it there costs more for a larger area, so the binding depends on the defects' spacing.", "r²SCAN+rVV10": 0.765, "r²SCAN": 0.83, "PBEsol": 0.65, "LDA": 0.613, "HSE06": 0.88}, {"member": "Y in place of Hf, with a charge of −1", "note": "The clean barrier in this cell is 20% above that of the same wall in its narrowest cell, for equal areas.", "r²SCAN+rVV10": 0.101, "r²SCAN": 0.119, "PBEsol": 0.097, "LDA": 0.081, "HSE06": 0.125}, {"member": "Zr in place of Hf, neutral", "note": "The clean barrier in this cell is 20% above that of the same wall in its narrowest cell, for equal areas.", "r²SCAN+rVV10": 0.002, "r²SCAN": 0.001, "PBEsol": 0.002, "LDA": 0.002, "HSE06": 0.002}], "agreement": {"margin": 0.02, "all methods": {"on_each_member's_sign": {"agree": 5, "disagree": 0, "too_close_to_tell": 1}, "on_each_pair's_order": {"agree": 13, "disagree": 0, "too_close_to_tell": 2}}, "r²SCAN against r²SCAN+rVV10": {"on_each_member's_sign": {"agree": 5, "disagree": 0, "too_close_to_tell": 1}, "on_each_pair's_order": {"agree": 14, "disagree": 0, "too_close_to_tell": 1}, "mean_difference": 0.025, "mean_absolute_difference_as_percent_of_the_mean_size": 11.1, "mean_absolute_difference_in_changes_between_members_as_percent_of_their_mean_size": 10.0}, "PBEsol against r²SCAN+rVV10": {"on_each_member's_sign": {"agree": 5, "disagree": 0, "too_close_to_tell": 1}, "on_each_pair's_order": {"agree": 14, "disagree": 0, "too_close_to_tell": 1}, "mean_difference": -0.0262, "mean_absolute_difference_as_percent_of_the_mean_size": 11.5, "mean_absolute_difference_in_changes_between_members_as_percent_of_their_mean_size": 15.7}, "LDA against r²SCAN+rVV10": {"on_each_member's_sign": {"agree": 5, "disagree": 0, "too_close_to_tell": 1}, "on_each_pair's_order": {"agree": 14, "disagree": 0, "too_close_to_tell": 1}, "mean_difference": -0.037, "mean_absolute_difference_as_percent_of_the_mean_size": 16.3, "mean_absolute_difference_in_changes_between_members_as_percent_of_their_mean_size": 19.2}, "HSE06 against r²SCAN+rVV10": {"on_each_member's_sign": {"agree": 5, "disagree": 0, "too_close_to_tell": 1}, "on_each_pair's_order": {"agree": 13, "disagree": 0, "too_close_to_tell": 2}, "mean_difference": 0.0405, "mean_absolute_difference_as_percent_of_the_mean_size": 17.8, "mean_absolute_difference_in_changes_between_members_as_percent_of_their_mean_size": 17.2}}}]}